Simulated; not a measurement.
{"formula": "La6RhCl11", "space_group": "C2/m", "property": "orbital make-up of the electronic states", "method": {"name": "r²SCAN+rVV10, with Löwdin's projections of the states", "program": "our DFT code", "known_error": "In our tests on 61 crystals, our DFT code and VASP agreed within 0.05 eV on a centre and 1 point on a share nine times in ten, but another choice of orbitals often changes a share by 10 to 60% of itself, and typically moves a centre by 0.1 eV, or by 0.3 for an early metal's d and 0.7 for a metal's p."}, "notes": ["Our DFT code projects the states on free atoms' orbitals, made orthogonal by Löwdin's method, and our own script averages over energy, so counts and shares are approximate.", "A shell's centre is the mean energy of the middle 80% of its filled states, over all its element's atoms, and its marks are the means around their 10% and 90% points. Its count includes its share of the bonds, so a formally empty shell has one too.", "Energies are from the valence-band top, and states are counted down to −12 eV, or −17 for La 5d and Cl 3p. A shell may have gaps between its marks, so its centre is a mean and needn't be a level. Weight in a distant band can pull a mark far out, and the centre too.", "The shares of the highest filled and the lowest empty state are means over any states that are degenerate with them. Those within 0.3 eV can differ, since a flatter band nearby can outweigh that state.", "The rest of the states lies in shells that aren't named, such as most elements' outer s, or in no orbital, as between the atoms. Most metals' empty p shells aren't projected on, so their neighbours' counts and shares take in part of that weight.", "The d shell of La is wide enough to take in part of the neighbours' states, so its weight in the filled states can be too high.", "The f shell of La is empty in the free atom, so its count is mixed in from other states, and its weight in the filled states depends much on the projection.", "r²SCAN puts the empty f levels of La too low, so their share of the lowest empty states can be too high."], "caution": "The crystal's structure or ground state is in some doubt; see the notes after the results.", "values": {"filled_shells": {"La 5d": {"electrons_per_atom": 1.7, "centre_eV": -3.53, "lower_mark_eV": -6.9, "upper_mark_eV": -0.1}, "La 4f": {"electrons_per_atom": 0.2, "centre_eV": -3.53, "lower_mark_eV": -6.1, "upper_mark_eV": -0.2}, "Rh 4d": {"electrons_per_atom": 8.1, "centre_eV": -2.68, "lower_mark_eV": -3.1, "upper_mark_eV": -2.2}, "Cl 3p": {"electrons_per_atom": 5.4, "centre_eV": -5.61, "lower_mark_eV": -6.8, "upper_mark_eV": -4.7}}, "shares_within_0.3_eV_of_the_valence_band_top_percent": {"La 5d": 76, "La 4f": 6, "Cl 3p": 4, "the rest": 14}, "shares_within_0.3_eV_of_the_conduction_band_bottom_percent": {"La 4f": 72, "La 5d": 21, "Cl 3p": 1, "Rh 4d": 1, "the rest": 4}, "shares_of_the_highest_filled_state_percent": {"La 5d": 71, "La 4f": 8, "Cl 3p": 6, "the rest": 15}, "shares_of_the_lowest_empty_state_percent": {"La 5d": 51, "La 4f": 35, "Cl 3p": 2, "Rh 4d": 2, "the rest": 11}}, "structure": {"cell": {"a": 10.44, "b": 12.926, "c": 7.434, "beta": 95.22}, "sites": [["La", "4i", 0.1911, 0, 0.235], ["La", "8j", 0.141, 0.1573, 0.7665], ["Rh", "2a", 0, 0, 0], ["Cl", "2c", 0, 0, 0.5], ["Cl", "4i", 0.311, 0, 0.632], ["Cl", "8j", 0.1224, 0.2188, 0.362], ["Cl", "8j", 0.151, 0.3564, 0.944]], "relaxed_in": "r²SCAN+rVV10", "starting_structure": "a guess, made by putting other elements into another crystal's structure, and relaxing or resizing it with learned potentials"}, "ground_state": {"method": "r²SCAN+rVV10", "program": "our DFT code", "energy_above_hull_meV_per_atom": 0, "magnetic_order": "none"}, "notes_on_the_results": {"notes": ["The remaining notes are on the crystal's structure and ground state.", "In our tests on compounds of Rh, Ir, Pd, Pt or Au with oxygen or a halogen, so narrow a gap in r²SCAN+rVV10 was typically 45 to 65% narrower than HSE06's, which may itself be too wide."]}, "run_times": {"this_property": ["Our DFT code, r²SCAN+rVV10 single point with density of states (18 atoms, 4×4×4 k-mesh, 392-point k-mesh for the density of states): 71 s on 16 vCPUs (AMD EPYC)."]}}